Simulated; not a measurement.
{"formula": "CsTaNiS3", "space_group": "P2_1/m", "property": "plasma frequency and Fermi velocity", "method": {"name": "r²SCAN", "program": "The DFT code and BoltzTraP2 26.3.1", "known_error": "In our tests on 28 metals, its plasma frequencies missed the measured ones by 13% in the median and were mostly too high, most of all in the magnets Fe and FeSn, at 1.7 and 2.6 times the measured."}, "notes": ["BoltzTraP2 interpolated the bands from 1606 irreducible k-points. The sums over the Fermi surface are at 300 K, without spin–orbit coupling. The plasma frequency is Drude's, unscreened. All electrons are taken to have one mean free path λ, which isn't calculated. Correlations that make electrons heavier are left out."], "caution": "Some of these results are doubtful; see the notes after them.", "structure": {"cell": {"a": 8.907, "b": 3.589, "c": 9.533, "beta": 116.98}, "sites": [["Cs", "2e", 0.0176, 0.25, 0.2652], ["Ni", "2e", 0.522, 0.25, 0.6126], ["Ta", "2e", 0.4709, 0.25, 0.1729], ["S", "2e", 0.3485, 0.25, 0.8672], ["S", "2e", 0.6511, 0.25, 0.447], ["S", "2e", 0.732, 0.25, 0.8565]], "relaxed_in": "r²SCAN", "starting_structure": "a guess, made by putting other elements into another crystal's structure, and relaxing or resizing it with learned potentials"}, "values": {"plasma_frequency_eV": 0.41, "rms_fermi_velocity_1e5_m_per_s": 1.62, "resistivity_times_mean_free_path_1e-16_ohm_m2": 577, "lowest_plasma_frequency_eV": 0.13, "highest_plasma_frequency_eV": 0.61, "resistivity_times_mean_free_path_along_best_axis_1e-16_ohm_m2": 288, "resistivity_times_mean_free_path_along_worst_axis_1e-16_ohm_m2": null}, "ground_state": {"method": "r²SCAN", "program": "dft", "energy_above_hull_meV_per_atom": 15, "magnetic_order": "none"}, "notes_on_the_results": {"notes": ["The plasma frequency is 0.61 eV along b, 0.35 at 2° from c and 0.13 at 2° from the normal to the bc plane, with a root mean square of 0.41. On their own k-mesh, these sums have 0.056 states per eV and atom at the Fermi level.", "The resistivity times λ is 288 × 10⁻¹⁶ Ω m² along b, 659 along c and 4700 normal to the bc plane, with a harmonic mean of 577. A product of over 999 isn't given as a value, since it is only rough, and the k-mesh's noise can make it far too low.", "A plasma frequency under 0.2 eV may be mostly the k-mesh's noise.", "In this method it has few carriers, whose number rests on a slight overlap of the bands, so these figures are only rough.", "The remaining notes are on the crystal's structure and ground state.", "The ground state's bands, in r²SCAN, touch or overlap only slightly, and that functional can close a real gap."]}, "run_times": {"this_property": ["r²SCAN single point with band energies, 7 runs (12 atoms, 168 k-points): from 17 s (bands at 215 k-points) to 79 s (bands at 1,606 k-points) on 16 vCPUs (Intel Xeon), summing to 3.9 min.", "BoltzTraP2, band interpolation and Boltzmann transport, 4 runs (12 atoms, 3 bands): from 2 s (80 irreducible k-points) to 10 s (1,606 irreducible k-points) on 4 vCPUs (AMD EPYC), summing to 16 s.", "Together these used 63 vCPU-minutes."]}}